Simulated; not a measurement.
{"series": "Thermal ALD from RuCl4 and AlH3(N(CH3)3)", "what_changes": "the film or its face", "about": "These values are gathered from the members' own records, and the series may have further members that aren't given here. A pair of members is compared in the methods that have both. The methods disagree on it if two put it in opposite orders, each by more than any stated margin, and it's otherwise too close to tell if one is within that margin. Signs are counted likewise. A percentage is null where the mean size is within the margin. Agreement between methods doesn't show that they're right.", "quantities": [{"quantity": "the lowest temperature at which the film grows, limited or not, in K", "methods_and_checks": ["Our own mean-field simulations of thermal ALD on one face of the film, every 25 °C from 50 to 650 °C, with rate constants from plane-wave DFT: rev-vdW-DF2's structures and vibrations, and each functional's single points. Doses are 10 Pa of the precursor for 2 s and 100 Pa of each co-reactant for 10 s. optB88-vdW is close kin to rev-vdW-DF2, and RPBE has no dispersion, which can give a molecule a false barrier to landing. The model has only the film's own surface and buries free carbon only where a quantity says so, so it can miss the decomposition that ends a real window. It assumes that by-products never return, so that an uphill cycle can run, that a dose of Si or B limits itself, and that just one layer of a compound film can react in a cycle, and mixes freely. It also assumes that H and a co-reactant's own species don't crowd the precursor's, though in DFT's layers they do. Many windows rest on that, so a note gives rev-vdW-DF2's value with shared crowding where it differs. Each cycle has its own list of steps, whose choice can change a carbon-bearing precursor's growth hundreds of times, and decide whether there is any. A full layer can jam, since a step's products need their whole size in it, which can give a false lack of growth. Growth can be very sensitive to those sizes: making one residue 7% smaller cut one cycle's a hundredfold, and giving fragments that differ only in H their own sizes, in place of one, moved some onsets by over 200 K, in several functionals alike. Growth counts as the film's where it's near its composition, the precursor doesn't go on depositing with its residues, and no one foreign solid stays favoured, with over one atom a nm² of its foreign elements on the face, through all the doses (in unlimited growth, the precursor's) of the last cycle, or of most of the last ones where they swing. One usually is after some dose, so a real film may be impure. Growth doesn't count as self-limited where a longer dose of the precursor, or of a co-reactant with Al or Zn, was found to raise the deposit steeply, to several layers. All four functionals put every checked deposition from a halide, a carbonyl or RuO4 too far uphill, by about half of its enthalpy's mean size, so a lack of growth, or etching, may be false even where they agree. This model missed our pass mark against published processes (70% of each outcome right, and temperatures within 50 K, better than guessing their median and 75% in order). So did an earlier version, whose cases guided its changes. It ran at its own doses, on flat faces, and is fitted to no case, but wasn't built blind to any. Growth counted, self-limited or not, at any temperature that the paper tried, unless one foreign solid stayed favoured. The figures are rev-vdW-DF2's. Its new cases are too few for a pass. Of 6 processes that grew the metal, it grew it in 3, but all of those are just old cases with one more dose. In 6 that grew an oxide or a nitride, it grew no metal, but nothing else either. For 7 precursors, its temperatures of decomposition were a mean 219 K from the published ones (42% of the absolute temperature; +162 K with its sign), or 120 K (23%; +40 K) if their carbon can become graphite, against 85 K for guessing their median. Many of the published ones are only upper bounds, and one is disputed. On the old cases, which are no test of the changes, it grew the metal in 19 of the 24 that did (RPBE in 4, and rev-vdW-DF2 in 2 if every adsorbate crowds every other), and wrongly in 3 of the 11 that didn't. It was off by 78 K (16%; +58 K) in 18 lowest reported temperatures of growth, against 47 K for guessing, and by 267 K (50%; +255 K) in 8 of decomposition, or 126 K (24%; +37 K) with graphite, against 86 K. Temperatures outside 50 to 650 °C count as those ends, and without graphite 9 of the 15 precursors didn't decompose below 650 °C. Most of the processes that grew the metal burn the ligands of Ru, Rh or Ir, and none confirms the model's growth from a chloride, or of a silicide or an aluminide. The model also missed our pass mark on published processes for Co, Cu, Ni, Pt, W and four nitrides, with no silicide or aluminide among them. They were listed beforehand, but the model was then changed after runs on closely related cycles, and a few weren't calculated. In rev-vdW-DF2 it grew the metal in 13 of 15 that did (7 if every adsorbate crowds every other, and 4 in RPBE), though two of those were only a Cu precursor's own decomposition. The count stayed at 13 until more of nitrogen's steps were added, which made it 14, but that came after these results had been seen, so the gain is no test. It grew the metal in just 2 of 12 more that had been set aside as poorer tests. It grew a conducting nitride in 2 of 10 that did, and only from 450 °C. Of 28 that gave an oxide, another nitride or nothing, it wrongly grew the conductor in 11 (4 with that crowding), and nothing in 14. With O₂ or O₃ as the only co-reactant, all 12 processes of Co, Cu, Ni and W really gave oxides, but it gave the metal in 7. It was off by a mean 122 K (23% of the absolute temperature; +89 K with its sign) in 11 lowest reported temperatures of growth, most of all on the nitrides, against 79 K for guessing their median. In 11 temperatures of decomposition, many only bounds and none on Cu or Ni, it was off by 264 K (51%; +264 K), or 135 K (26%; +84 K) with graphite, against 66 K. Those figures count as 650 °C the 2 that didn't grow below that, and the 7 that didn't decompose (1 with graphite)."], "members": [{"member": "Ru(0001)", "note": "With shared crowding, 523 K. AlCl or RuCl3 (which is assumed to be as volatile as RuI3) leaves as fast as its vapour pressure in the model allows at 175 to 225 and 400 to 600 °C in rev-vdW-DF2; 275 to 600 °C in r²SCAN+rVV10; 150 to 225 and 425 to 625 °C in optB88-vdW. That rate is an upper bound, and the pressure can be several powers of ten off, so any etching, onset or end of growth there is unsure. Each functional takes free RuCl4 at its own lowest spin, with 0 unpaired electrons in rev-vdW-DF2, but 4 in r²SCAN+rVV10. On the face they all began from rev-vdW-DF2's spin, so one that favours another may bind it too weakly, by up to several tenths of an eV. At 175 to 200 °C in rev-vdW-DF2; 300 °C in r²SCAN+rVV10; 175 °C in optB88-vdW the cycles don't settle, but swing, and their mean is given. Such swings need the model's uniform layer, and may not be real. Near or below the simulated amounts of AlCl*, DFT's layers rebuild the face or react, so their saturation is unsure, and a real face may go on reacting.", "rev-vdW-DF2": 348.0, "r²SCAN+rVV10": 398.0, "optB88-vdW": 348.0, "RPBE": 373.0}, {"member": "RuAl(100)", "note": "None up to 923 K in rev-vdW-DF2, r²SCAN+rVV10 and optB88-vdW. Any metal from the precursor by itself grows at this compound face's rates, though it would soon cover the face, so such growth may be false. No calculated solid limits how fast AlHCl2 can leave, so that volatility is assumed. RuCl3 (which is assumed to be as volatile as RuI3) leaves as fast as its vapour pressure in the model allows at 400 to 600 °C in rev-vdW-DF2; 350 to 600 °C in r²SCAN+rVV10; 425 to 650 °C in optB88-vdW. That rate is an upper bound, and the pressure can be several powers of ten off, so any etching, onset or end of growth there is unsure. Each functional takes free RuCl4 at its own lowest spin, with 0 unpaired electrons in rev-vdW-DF2, but 4 in r²SCAN+rVV10. On the face they all began from rev-vdW-DF2's spin, so one that favours another may bind it too weakly, by up to several tenths of an eV. In rev-vdW-DF2 at 275 to 400 °C a dose converts or removes nearly all of the main solid in the one layer within reach, so with a deeper reach it might go on.", "RPBE": 473.0}, {"member": "RuAl(110)", "note": "None up to 923 K in rev-vdW-DF2 and optB88-vdW. Perhaps lower in RPBE. The cycles already deposit from 323 K in optB88-vdW (solid AlCl3), and only the favouring of that solid keeps this from counting. How much of it would form wasn't calculated. Any metal from the precursor by itself grows at this compound face's rates, though it would soon cover the face, so such growth may be false. No calculated solid limits how fast AlHCl2 can leave, so that volatility is assumed. AlCl or AlCl3 or RuCl3 (which is assumed to be as volatile as RuI3) leaves as fast as its vapour pressure in the model allows at 175 to 250 and 400 to 600 °C in rev-vdW-DF2; 275 to 600 °C in r²SCAN+rVV10; 75, 150 to 225 and 425 to 650 °C in optB88-vdW; 100 °C in RPBE. That rate is an upper bound, and the pressure can be several powers of ten off, so any etching, onset or end of growth there is unsure. Each functional takes free RuCl4 at its own lowest spin, with 0 unpaired electrons in rev-vdW-DF2, but 4 in r²SCAN+rVV10. On the face they all began from rev-vdW-DF2's spin, so one that favours another may bind it too weakly, by up to several tenths of an eV. At 175 to 200 °C in rev-vdW-DF2; 275 to 300 °C in r²SCAN+rVV10; 150 to 175 °C in optB88-vdW; 50 °C in RPBE the cycles don't settle, but swing, and their mean is given. Such swings need the model's uniform layer, and may not be real. In rev-vdW-DF2 at 125 to 400 °C a dose converts or removes nearly all of the main solid in the one layer within reach, so with a deeper reach it might go on.", "r²SCAN+rVV10": 373.0, "RPBE": 323.0}], "agreement": {"margin": 25.0, "all methods but RPBE": {"on_each_member's_sign": {"agree": 1, "disagree": 0}, "on_each_pair's_order": {"agree": 0, "disagree": 0}}, "all methods": {"on_each_member's_sign": {"agree": 2, "disagree": 0}, "on_each_pair's_order": {"agree": 0, "disagree": 0, "too_close_to_tell": 1}}, "RPBE against r²SCAN+rVV10": {"on_each_member's_sign": {"agree": 2, "disagree": 0}, "on_each_pair's_order": {"agree": 0, "disagree": 0, "too_close_to_tell": 1}, "mean_difference": -37.5, "mean_absolute_difference_as_percent_of_the_mean_size": 9.7, "mean_absolute_difference_in_changes_between_members_as_percent_of_their_mean_size": null}}}, {"quantity": "the lowest temperature at which the precursor by itself goes on depositing its metal, or a carbide, nitride, oxide or phosphide of it, in K", "methods_and_checks": ["Our own mean-field simulations of thermal ALD on one face of the film, every 25 °C from 50 to 650 °C, with rate constants from plane-wave DFT: rev-vdW-DF2's structures and vibrations, and each functional's single points. Doses are 10 Pa of the precursor for 2 s and 100 Pa of each co-reactant for 10 s. optB88-vdW is close kin to rev-vdW-DF2, and RPBE has no dispersion, which can give a molecule a false barrier to landing. The model has only the film's own surface and buries free carbon only where a quantity says so, so it can miss the decomposition that ends a real window. It assumes that by-products never return, so that an uphill cycle can run, that a dose of Si or B limits itself, and that just one layer of a compound film can react in a cycle, and mixes freely. It also assumes that H and a co-reactant's own species don't crowd the precursor's, though in DFT's layers they do. Many windows rest on that, so a note gives rev-vdW-DF2's value with shared crowding where it differs. Each cycle has its own list of steps, whose choice can change a carbon-bearing precursor's growth hundreds of times, and decide whether there is any. A full layer can jam, since a step's products need their whole size in it, which can give a false lack of growth. Growth can be very sensitive to those sizes: making one residue 7% smaller cut one cycle's a hundredfold, and giving fragments that differ only in H their own sizes, in place of one, moved some onsets by over 200 K, in several functionals alike. Growth counts as the film's where it's near its composition, the precursor doesn't go on depositing with its residues, and no one foreign solid stays favoured, with over one atom a nm² of its foreign elements on the face, through all the doses (in unlimited growth, the precursor's) of the last cycle, or of most of the last ones where they swing. One usually is after some dose, so a real film may be impure. Growth doesn't count as self-limited where a longer dose of the precursor, or of a co-reactant with Al or Zn, was found to raise the deposit steeply, to several layers. All four functionals put every checked deposition from a halide, a carbonyl or RuO4 too far uphill, by about half of its enthalpy's mean size, so a lack of growth, or etching, may be false even where they agree. This model missed our pass mark against published processes (70% of each outcome right, and temperatures within 50 K, better than guessing their median and 75% in order). So did an earlier version, whose cases guided its changes. It ran at its own doses, on flat faces, and is fitted to no case, but wasn't built blind to any. Growth counted, self-limited or not, at any temperature that the paper tried, unless one foreign solid stayed favoured. The figures are rev-vdW-DF2's. Its new cases are too few for a pass. Of 6 processes that grew the metal, it grew it in 3, but all of those are just old cases with one more dose. In 6 that grew an oxide or a nitride, it grew no metal, but nothing else either. For 7 precursors, its temperatures of decomposition were a mean 219 K from the published ones (42% of the absolute temperature; +162 K with its sign), or 120 K (23%; +40 K) if their carbon can become graphite, against 85 K for guessing their median. Many of the published ones are only upper bounds, and one is disputed. On the old cases, which are no test of the changes, it grew the metal in 19 of the 24 that did (RPBE in 4, and rev-vdW-DF2 in 2 if every adsorbate crowds every other), and wrongly in 3 of the 11 that didn't. It was off by 78 K (16%; +58 K) in 18 lowest reported temperatures of growth, against 47 K for guessing, and by 267 K (50%; +255 K) in 8 of decomposition, or 126 K (24%; +37 K) with graphite, against 86 K. Temperatures outside 50 to 650 °C count as those ends, and without graphite 9 of the 15 precursors didn't decompose below 650 °C. Most of the processes that grew the metal burn the ligands of Ru, Rh or Ir, and none confirms the model's growth from a chloride, or of a silicide or an aluminide. The model also missed our pass mark on published processes for Co, Cu, Ni, Pt, W and four nitrides, with no silicide or aluminide among them. They were listed beforehand, but the model was then changed after runs on closely related cycles, and a few weren't calculated. In rev-vdW-DF2 it grew the metal in 13 of 15 that did (7 if every adsorbate crowds every other, and 4 in RPBE), though two of those were only a Cu precursor's own decomposition. The count stayed at 13 until more of nitrogen's steps were added, which made it 14, but that came after these results had been seen, so the gain is no test. It grew the metal in just 2 of 12 more that had been set aside as poorer tests. It grew a conducting nitride in 2 of 10 that did, and only from 450 °C. Of 28 that gave an oxide, another nitride or nothing, it wrongly grew the conductor in 11 (4 with that crowding), and nothing in 14. With O₂ or O₃ as the only co-reactant, all 12 processes of Co, Cu, Ni and W really gave oxides, but it gave the metal in 7. It was off by a mean 122 K (23% of the absolute temperature; +89 K with its sign) in 11 lowest reported temperatures of growth, most of all on the nitrides, against 79 K for guessing their median. In 11 temperatures of decomposition, many only bounds and none on Cu or Ni, it was off by 264 K (51%; +264 K), or 135 K (26%; +84 K) with graphite, against 66 K. Those figures count as 650 °C the 2 that didn't grow below that, and the 7 that didn't decompose (1 with graphite)."], "members": [{"member": "Ru(0001)", "note": "RuCl3 (which is assumed to be as volatile as RuI3) leaves as fast as its vapour pressure in the model allows at 400 to 575 °C in rev-vdW-DF2; 350 to 600 °C in r²SCAN+rVV10; 425 to 625 °C in optB88-vdW. That rate is an upper bound, and the pressure can be several powers of ten off, so any etching, onset or end of growth there is unsure. Each functional takes free RuCl4 at its own lowest spin, with 0 unpaired electrons in rev-vdW-DF2, but 4 in r²SCAN+rVV10. On the face they all began from rev-vdW-DF2's spin, so one that favours another may bind it too weakly, by up to several tenths of an eV.", "rev-vdW-DF2": 498.0, "r²SCAN+rVV10": 573.0, "optB88-vdW": 498.0, "RPBE": 698.0}, {"member": "RuAl(100)", "note": "Any metal from the precursor by itself grows at this compound face's rates, though it would soon cover the face, so such growth may be false. RuCl3 (which is assumed to be as volatile as RuI3) leaves as fast as its vapour pressure in the model allows at 400 to 600 °C in rev-vdW-DF2; 350 to 600 °C in r²SCAN+rVV10; 425 to 650 °C in optB88-vdW. That rate is an upper bound, and the pressure can be several powers of ten off, so any etching, onset or end of growth there is unsure. Each functional takes free RuCl4 at its own lowest spin, with 0 unpaired electrons in rev-vdW-DF2, but 4 in r²SCAN+rVV10. On the face they all began from rev-vdW-DF2's spin, so one that favours another may bind it too weakly, by up to several tenths of an eV.", "rev-vdW-DF2": 548.0, "r²SCAN+rVV10": 648.0, "optB88-vdW": 548.0, "RPBE": 473.0}, {"member": "RuAl(110)", "note": "Any metal from the precursor by itself grows at this compound face's rates, though it would soon cover the face, so such growth may be false. RuCl3 (which is assumed to be as volatile as RuI3) leaves as fast as its vapour pressure in the model allows at 400 to 600 °C in rev-vdW-DF2; 350 to 600 °C in r²SCAN+rVV10; 425 to 650 °C in optB88-vdW. That rate is an upper bound, and the pressure can be several powers of ten off, so any etching, onset or end of growth there is unsure. Each functional takes free RuCl4 at its own lowest spin, with 0 unpaired electrons in rev-vdW-DF2, but 4 in r²SCAN+rVV10. On the face they all began from rev-vdW-DF2's spin, so one that favours another may bind it too weakly, by up to several tenths of an eV.", "rev-vdW-DF2": 523.0, "r²SCAN+rVV10": 598.0, "optB88-vdW": 523.0, "RPBE": 698.0}], "agreement": {"margin": 25.0, "all methods but RPBE": {"on_each_member's_sign": {"agree": 3, "disagree": 0}, "on_each_pair's_order": {"agree": 1, "disagree": 0, "too_close_to_tell": 2}}, "all methods": {"on_each_member's_sign": {"agree": 3, "disagree": 0}, "on_each_pair's_order": {"agree": 0, "disagree": 2, "too_close_to_tell": 1}}, "r²SCAN+rVV10 against rev-vdW-DF2": {"on_each_member's_sign": {"agree": 3, "disagree": 0}, "on_each_pair's_order": {"agree": 1, "disagree": 0, "too_close_to_tell": 2}, "mean_difference": 83.3, "mean_absolute_difference_as_percent_of_the_mean_size": 15.9, "mean_absolute_difference_in_changes_between_members_as_percent_of_their_mean_size": 50.0}, "optB88-vdW against rev-vdW-DF2": {"on_each_member's_sign": {"agree": 3, "disagree": 0}, "on_each_pair's_order": {"agree": 1, "disagree": 0, "too_close_to_tell": 2}, "mean_difference": 0.0, "mean_absolute_difference_as_percent_of_the_mean_size": 0.0, "mean_absolute_difference_in_changes_between_members_as_percent_of_their_mean_size": 0.0}, "RPBE against rev-vdW-DF2": {"on_each_member's_sign": {"agree": 3, "disagree": 0}, "on_each_pair's_order": {"agree": 0, "disagree": 1, "too_close_to_tell": 2}, "mean_difference": 100.0, "mean_absolute_difference_as_percent_of_the_mean_size": 28.7, "mean_absolute_difference_in_changes_between_members_as_percent_of_their_mean_size": 550.0}}}, {"quantity": "the width of the film's window of self-limited growth up to 400 °C, in K (25 for each temperature in it)", "methods_and_checks": ["Our own mean-field simulations of thermal ALD on one face of the film, every 25 °C from 50 to 650 °C, with rate constants from plane-wave DFT: rev-vdW-DF2's structures and vibrations, and each functional's single points. Doses are 10 Pa of the precursor for 2 s and 100 Pa of each co-reactant for 10 s. optB88-vdW is close kin to rev-vdW-DF2, and RPBE has no dispersion, which can give a molecule a false barrier to landing. The model has only the film's own surface and buries free carbon only where a quantity says so, so it can miss the decomposition that ends a real window. It assumes that by-products never return, so that an uphill cycle can run, that a dose of Si or B limits itself, and that just one layer of a compound film can react in a cycle, and mixes freely. It also assumes that H and a co-reactant's own species don't crowd the precursor's, though in DFT's layers they do. Many windows rest on that, so a note gives rev-vdW-DF2's value with shared crowding where it differs. Each cycle has its own list of steps, whose choice can change a carbon-bearing precursor's growth hundreds of times, and decide whether there is any. A full layer can jam, since a step's products need their whole size in it, which can give a false lack of growth. Growth can be very sensitive to those sizes: making one residue 7% smaller cut one cycle's a hundredfold, and giving fragments that differ only in H their own sizes, in place of one, moved some onsets by over 200 K, in several functionals alike. Growth counts as the film's where it's near its composition, the precursor doesn't go on depositing with its residues, and no one foreign solid stays favoured, with over one atom a nm² of its foreign elements on the face, through all the doses (in unlimited growth, the precursor's) of the last cycle, or of most of the last ones where they swing. One usually is after some dose, so a real film may be impure. Growth doesn't count as self-limited where a longer dose of the precursor, or of a co-reactant with Al or Zn, was found to raise the deposit steeply, to several layers. All four functionals put every checked deposition from a halide, a carbonyl or RuO4 too far uphill, by about half of its enthalpy's mean size, so a lack of growth, or etching, may be false even where they agree. This model missed our pass mark against published processes (70% of each outcome right, and temperatures within 50 K, better than guessing their median and 75% in order). So did an earlier version, whose cases guided its changes. It ran at its own doses, on flat faces, and is fitted to no case, but wasn't built blind to any. Growth counted, self-limited or not, at any temperature that the paper tried, unless one foreign solid stayed favoured. The figures are rev-vdW-DF2's. Its new cases are too few for a pass. Of 6 processes that grew the metal, it grew it in 3, but all of those are just old cases with one more dose. In 6 that grew an oxide or a nitride, it grew no metal, but nothing else either. For 7 precursors, its temperatures of decomposition were a mean 219 K from the published ones (42% of the absolute temperature; +162 K with its sign), or 120 K (23%; +40 K) if their carbon can become graphite, against 85 K for guessing their median. Many of the published ones are only upper bounds, and one is disputed. On the old cases, which are no test of the changes, it grew the metal in 19 of the 24 that did (RPBE in 4, and rev-vdW-DF2 in 2 if every adsorbate crowds every other), and wrongly in 3 of the 11 that didn't. It was off by 78 K (16%; +58 K) in 18 lowest reported temperatures of growth, against 47 K for guessing, and by 267 K (50%; +255 K) in 8 of decomposition, or 126 K (24%; +37 K) with graphite, against 86 K. Temperatures outside 50 to 650 °C count as those ends, and without graphite 9 of the 15 precursors didn't decompose below 650 °C. Most of the processes that grew the metal burn the ligands of Ru, Rh or Ir, and none confirms the model's growth from a chloride, or of a silicide or an aluminide. The model also missed our pass mark on published processes for Co, Cu, Ni, Pt, W and four nitrides, with no silicide or aluminide among them. They were listed beforehand, but the model was then changed after runs on closely related cycles, and a few weren't calculated. In rev-vdW-DF2 it grew the metal in 13 of 15 that did (7 if every adsorbate crowds every other, and 4 in RPBE), though two of those were only a Cu precursor's own decomposition. The count stayed at 13 until more of nitrogen's steps were added, which made it 14, but that came after these results had been seen, so the gain is no test. It grew the metal in just 2 of 12 more that had been set aside as poorer tests. It grew a conducting nitride in 2 of 10 that did, and only from 450 °C. Of 28 that gave an oxide, another nitride or nothing, it wrongly grew the conductor in 11 (4 with that crowding), and nothing in 14. With O₂ or O₃ as the only co-reactant, all 12 processes of Co, Cu, Ni and W really gave oxides, but it gave the metal in 7. It was off by a mean 122 K (23% of the absolute temperature; +89 K with its sign) in 11 lowest reported temperatures of growth, most of all on the nitrides, against 79 K for guessing their median. In 11 temperatures of decomposition, many only bounds and none on Cu or Ni, it was off by 264 K (51%; +264 K), or 135 K (26%; +84 K) with graphite, against 66 K. Those figures count as 650 °C the 2 that didn't grow below that, and the 7 that didn't decompose (1 with graphite)."], "members": [{"member": "Ru(0001)", "note": "With shared crowding, 75 K. AlCl or RuCl3 (which is assumed to be as volatile as RuI3) leaves as fast as its vapour pressure in the model allows at 175 to 225 and 400 to 600 °C in rev-vdW-DF2; 275 to 600 °C in r²SCAN+rVV10; 150 to 225 and 425 to 625 °C in optB88-vdW. That rate is an upper bound, and the pressure can be several powers of ten off, so any etching, onset or end of growth there is unsure. Each functional takes free RuCl4 at its own lowest spin, with 0 unpaired electrons in rev-vdW-DF2, but 4 in r²SCAN+rVV10. On the face they all began from rev-vdW-DF2's spin, so one that favours another may bind it too weakly, by up to several tenths of an eV. At 175 to 200 °C in rev-vdW-DF2; 300 °C in r²SCAN+rVV10; 175 °C in optB88-vdW the cycles don't settle, but swing, and their mean is given. Such swings need the model's uniform layer, and may not be real. Near or below the simulated amounts of AlCl*, DFT's layers rebuild the face or react, so their saturation is unsure, and a real face may go on reacting.", "rev-vdW-DF2": 0.0, "r²SCAN+rVV10": 0.0, "optB88-vdW": 0.0, "RPBE": 0.0}, {"member": "RuAl(100)", "note": "Any metal from the precursor by itself grows at this compound face's rates, though it would soon cover the face, so such growth may be false. No calculated solid limits how fast AlHCl2 can leave, so that volatility is assumed. RuCl3 (which is assumed to be as volatile as RuI3) leaves as fast as its vapour pressure in the model allows at 400 to 600 °C in rev-vdW-DF2; 350 to 600 °C in r²SCAN+rVV10; 425 to 650 °C in optB88-vdW. That rate is an upper bound, and the pressure can be several powers of ten off, so any etching, onset or end of growth there is unsure. Each functional takes free RuCl4 at its own lowest spin, with 0 unpaired electrons in rev-vdW-DF2, but 4 in r²SCAN+rVV10. On the face they all began from rev-vdW-DF2's spin, so one that favours another may bind it too weakly, by up to several tenths of an eV. In rev-vdW-DF2 at 275 to 400 °C a dose converts or removes nearly all of the main solid in the one layer within reach, so with a deeper reach it might go on.", "rev-vdW-DF2": 0.0, "r²SCAN+rVV10": 0.0, "optB88-vdW": 0.0, "RPBE": 0.0}, {"member": "RuAl(110)", "note": "Any metal from the precursor by itself grows at this compound face's rates, though it would soon cover the face, so such growth may be false. No calculated solid limits how fast AlHCl2 can leave, so that volatility is assumed. AlCl or AlCl3 or RuCl3 (which is assumed to be as volatile as RuI3) leaves as fast as its vapour pressure in the model allows at 175 to 250 and 400 to 600 °C in rev-vdW-DF2; 275 to 600 °C in r²SCAN+rVV10; 75, 150 to 225 and 425 to 650 °C in optB88-vdW; 100 °C in RPBE. That rate is an upper bound, and the pressure can be several powers of ten off, so any etching, onset or end of growth there is unsure. Each functional takes free RuCl4 at its own lowest spin, with 0 unpaired electrons in rev-vdW-DF2, but 4 in r²SCAN+rVV10. On the face they all began from rev-vdW-DF2's spin, so one that favours another may bind it too weakly, by up to several tenths of an eV. At 175 to 200 °C in rev-vdW-DF2; 275 to 300 °C in r²SCAN+rVV10; 150 to 175 °C in optB88-vdW; 50 °C in RPBE the cycles don't settle, but swing, and their mean is given. Such swings need the model's uniform layer, and may not be real. In rev-vdW-DF2 at 125 to 400 °C a dose converts or removes nearly all of the main solid in the one layer within reach, so with a deeper reach it might go on.", "rev-vdW-DF2": 0.0, "r²SCAN+rVV10": 0.0, "optB88-vdW": 0.0, "RPBE": 0.0}], "agreement": {"margin": 25.0, "all methods but RPBE": {"on_each_member's_sign": {"agree": 0, "disagree": 0, "too_close_to_tell": 3}, "on_each_pair's_order": {"agree": 0, "disagree": 0, "too_close_to_tell": 3}}, "all methods": {"on_each_member's_sign": {"agree": 0, "disagree": 0, "too_close_to_tell": 3}, "on_each_pair's_order": {"agree": 0, "disagree": 0, "too_close_to_tell": 3}}, "r²SCAN+rVV10 against rev-vdW-DF2": {"on_each_member's_sign": {"agree": 0, "disagree": 0, "too_close_to_tell": 3}, "on_each_pair's_order": {"agree": 0, "disagree": 0, "too_close_to_tell": 3}, "mean_difference": 0.0, "mean_absolute_difference_as_percent_of_the_mean_size": null, "mean_absolute_difference_in_changes_between_members_as_percent_of_their_mean_size": null}, "optB88-vdW against rev-vdW-DF2": {"on_each_member's_sign": {"agree": 0, "disagree": 0, "too_close_to_tell": 3}, "on_each_pair's_order": {"agree": 0, "disagree": 0, "too_close_to_tell": 3}, "mean_difference": 0.0, "mean_absolute_difference_as_percent_of_the_mean_size": null, "mean_absolute_difference_in_changes_between_members_as_percent_of_their_mean_size": null}, "RPBE against rev-vdW-DF2": {"on_each_member's_sign": {"agree": 0, "disagree": 0, "too_close_to_tell": 3}, "on_each_pair's_order": {"agree": 0, "disagree": 0, "too_close_to_tell": 3}, "mean_difference": 0.0, "mean_absolute_difference_as_percent_of_the_mean_size": null, "mean_absolute_difference_in_changes_between_members_as_percent_of_their_mean_size": null}}}]}